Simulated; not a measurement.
{"material": "Fd-3m MgCu₂(111) on P-3m1 CaMg₂As₂(0001)", "family": "metals on semiconductors and insulators", "design": {"substrate": "CaMg2As2", "film": "MgCu2", "fit": 1}, "method": "One abrupt interface between two stoichiometric slabs in vacuum, at 0 K, with the film strained to the substrate. Indices are on the axes of each space group's standard setting. Each crystal was relaxed beforehand in r²SCAN+rVV10 in VASP. The learned potential PET-MAD ranked its faces and endings, and with D3 chose the arrangement, and but for magnetic metals and some other magnets set the film's thinning and inner displacements and each slab's far face, which DFT holds as they are. r²SCAN+rVV10 in our DFT code (PAW, 480 eV, dipole correction) relaxed up to 6 Å on each side of the interface, and the same atoms of each slab alone, for up to three pairs of endings. The values are those of the pair with the highest work of separation less the cost of its two cuts, which is the potential's less what the bare slabs gain in DFT. Band edges are those of the unstrained bulk crystals in HSE06, plus any spin–orbit shift from r²SCAN in VASP, lined up by the atoms' potentials in each slab's middle, and followed to the interface along any field there.", "check_against_measurements": {"summary": "The barriers were compared with published measurements on 249 pairs, whatever face was measured and with a pair's two barriers related by its measured gap, and were 0.45 eV off for electrons and 0.53 for holes (root mean square), with the largest misses on wide gaps. Their differences between two substrates under one metal beat predicting none, though for electrons only narrowly without the gaps of over 5 eV, but those between two metals on one substrate didn't: they were 0.44 eV off against 0.38, though 70% of those measured at 0.2 eV or more had the right sign. The works were compared with those of 62 pairs, mostly from liquid drops on ceramics or glass and then raised by 28% (the median by which the solid metals' calculated surface energies exceed their liquids' measured surface tensions), and were 0.76 J/m² too high on average, most of all on nitrides, SiC and diamond, and their differences were worse than predicting none (1.04 against 0.54 J/m²). The dipole is unchecked. Where two metals' barriers were calculated to differ by 0.65 eV or more, the measured difference was typically a third of that, so a ranking of metals is the calculation's, and may not hold in real contacts. The 25 electron barriers that were calculated at 0.6 eV or less, with 1.5 eV or more for holes, were 0.5 eV too low on average. About a fifth of the library was added after this comparison: most of its magnets, ordered alloys and semimetals, every crystal of over 24 atoms, and those with Pr, Nd or a noble gas. Eleven electron barriers with those metals, seven of them Cr's, were then 0.77 eV off, or 0.43 without Cr on BN, which was 2.2 eV too low. Three more were stopped unfinished.", "properties": {"electron barrier": {"bar": "missed, with an error in a change of substrate of 0.63 eV, against a bar of 0.40 and 1.31 for predicting no change", "least_change_taken_as_resolved": "0.65 eV"}, "hole barrier": {"bar": "missed, with an error in a change of substrate of 0.80 eV, against a bar of 0.40 and 1.71 for predicting no change", "least_change_taken_as_resolved": "0.8 eV"}}, "failed": {"a barrier's change between two metals on one substrate": "an error of 0.44 eV, against a bar of 0.40 and 0.38 for predicting no change", "work of separation": "an error in a change of 1.04 J/m², against a bar of 0.45 and 0.54 for predicting no change"}}, "known_limit": "Against measurements of liquid metals on crystals with a gap, this method's works of separation did worse than predicting no change. They are those of ideal, clean faces, and can be many times the measured ones, above all on diamond, SiC and nitrides.", "warnings": ["Nothing tests how far the two crystals would react in time, or whether this interface could be grown. Other faces, endings or oxygen contents can give very different values."], "substrate": {"formula": "CaMg2As2", "space_group": "P-3m1", "lattice_lengths_A": [4.335, 4.335, 7.099], "face": "(0001)", "cells_in_the_ending": 1, "outer_planes_before_relaxing": "Mg, As at 0.8 Å, Ca at 2.6 Å", "on_the_relaxed_bare_face": "each element's outermost atom lies at a depth of 0.0 Å for Mg, 0.6 Å for As and 2.5 Å for Ca", "hse06_gap_eV": 1.84, "r2scan_rvv10_gap_without_spin_orbit_coupling_eV": 1.64, "spin_orbit_coupling_included": true, "bare_ionisation_energy_eV": 3.96, "bare_electron_affinity_eV": 2.11}, "film": {"formula": "MgCu2", "space_group": "Fd-3m", "lattice_lengths_A": [6.94, 6.94, 6.94], "face": "(111)", "cells_in_the_ending": 1, "outer_planes_before_relaxing": "Cu₃, Mg at 1.5 Å, Cu at 2.0 Å, Mg at 2.5 Å", "on_the_relaxed_bare_face": "each element's outermost atom lies at a depth of 0.0 Å for Cu and 1.3 Å for Mg", "note": "The lattice lengths are the unstrained crystal's, and the bare levels the strained film's.", "bare_work_function_eV": 4.5}, "fit": "3 cells of MgCu₂(111) on 4 of CaMg₂As₂(0001), with [11-2] along [11-20], in 65.1 Å² and 114 atoms; the film is strained by +2.0% and +2.0% in the plane and −1.2% along its normal", "values": {"electron_barrier_eV": 0.75, "hole_barrier_eV": 1.1, "work_of_separation_J_per_m2": 1.36, "shortest_distance_across_A": 2.52, "interface_dipole_eV": 1.64}, "standard_errors": {}, "definitions": {"electron_barrier_eV": "The substrate's conduction edge less the Fermi level.", "hole_barrier_eV": "The Fermi level less the substrate's valence edge.", "work_of_separation_J_per_m2": "The energy to part the interface into two relaxed slabs, with the film still strained.", "shortest_distance_across_A": "The shortest distance between an atom of the substrate and one of the film.", "interface_dipole_eV": "How far joining raises the film's levels against the substrate's, from where a common vacuum level puts them."}, "search": ["the learned potential PET-MAD, with D3's dispersion, relaxed 30 placings of 3 pairs of endings, and has a work of separation of 1.66 J/m² for this one", "CaMg₂As₂ ends, before relaxing and in one cell of its face, in Mg, As at 0.8 Å, Ca at 2.6 Å", "MgCu₂ ends, before relaxing and in one cell of its face, in Cu₃, Mg at 1.5 Å, Cu at 2.0 Å, Mg at 2.5 Å"], "other_endings": ["in the same DFT with MgCu₂ ending in Mg, Cu₃ at 1.5 Å, which ranks 0.33 J/m² behind: electron barrier 1.22 eV, hole barrier 0.62 eV, dipole +0.06 eV and work of separation 1.13 J/m², with a bare work function of 3.39 eV for MgCu₂ and Cu–Mg nearest across (its joined cell's furthest atom, of Mg, moved 2.00 Å; less sure, for a rearranged joined cell)", "in the same DFT with MgCu₂ ending in Mg, Cu at 0.5 Å, Mg at 1.0 Å, Cu₃ at 2.5 Å, which ranks 0.34 J/m² behind: electron barrier 0.79 eV, hole barrier 1.05 eV, dipole +1.07 eV and work of separation 1.00 J/m², with a bare work function of 3.97 eV for MgCu₂ and Cu–Mg nearest across (its joined cell's furthest atom, of As, moved 0.53 Å)"], "bonding": "shortest distance across 2.52 Å (Cu–Mg, the film's atom first); contacts within 1.17 times their covalent radii and 0.7 Å of both atoms' shortest: Cu–Mg 18.4 per nm² at 2.52–3.03 Å, Cu–As 9.2 per nm² at 2.64–2.84 Å, Mg–Mg 1.5 per nm² at 3.18 Å", "structure": {"cell_A": [[8.671, 0.0, 0.0], [-4.335, 7.509, 0.0], [0.0, 0.0, 44.8]], "symbols": "Mg As Ca As Mg Mg As Ca As Mg Mg As Ca As Mg Mg As Ca As Mg Mg As Ca As Mg Mg As Ca As Mg Mg As Ca As Mg Mg As Ca As Mg Mg As Ca As Mg Mg As Ca As Mg Mg As Ca As Mg Mg As Ca As Mg Mg Cu Mg Cu Cu Cu Mg Cu Mg Cu Cu Cu Mg Cu Mg Cu Cu Cu Mg Cu Mg Cu Cu Cu Mg Cu Mg Cu Cu Cu Mg Cu Mg Cu Cu Cu Mg Cu Mg Cu Cu Cu Mg Cu Mg Cu Cu Cu Mg Cu Mg Cu Cu Cu", "substrate_atoms": 60, "positions_from_the_learned_potential_A": [[2.16, 1.26, 6.84], [-0.0, 2.51, 7.46], [0.0, 0.0, 9.29], [2.17, 1.25, 11.04], [0.0, 2.5, 11.86], [2.17, 1.25, 13.76], [0.0, 2.5, 14.58], [0.0, 0.0, 16.36], [2.17, 1.25, 18.14], [0.0, 2.5, 18.96], [2.17, 1.25, 20.86], [-0.0, 2.51, 21.69], [0.05, 0.02, 23.44], [2.25, 1.06, 25.4], [0.38, 2.65, 26.11], [-0.0, 5.01, 6.84], [-2.17, 6.26, 7.46], [-2.16, 3.76, 9.29], [0.0, 5.01, 11.04], [-2.17, 6.26, 11.86], [0.0, 5.01, 13.76], [-2.17, 6.26, 14.58], [-2.17, 3.75, 16.36], [0.0, 5.01, 18.14], [-2.17, 6.26, 18.96], [0.0, 5.01, 20.86], [-2.16, 6.26, 21.69], [-2.13, 3.8, 23.43], [-0.1, 5.17, 25.55], [-2.64, 5.98, 26.21], [6.5, 1.26, 6.84], [4.33, 2.51, 7.46], [4.34, 0.0, 9.29], [6.5, 1.25, 11.04], [4.34, 2.5, 11.86], [6.5, 1.25, 13.76], [4.34, 2.5, 14.58], [4.34, 0.0, 16.36], [6.5, 1.25, 18.14], [4.34, 2.5, 18.96], [6.5, 1.25, 20.86], [4.34, 2.49, 21.71], [-0.02, 7.48, 23.44], [6.74, 1.42, 25.22], [4.45, 2.47, 25.71], [4.33, 5.01, 6.84], [2.17, 6.26, 7.46], [2.17, 3.76, 9.29], [4.34, 5.01, 11.04], [2.17, 6.26, 11.86], [4.34, 5.01, 13.76], [2.17, 6.26, 14.58], [2.17, 3.75, 16.36], [4.34, 5.01, 18.14], [2.17, 6.26, 18.96], [4.34, 5.01, 20.86], [2.16, 6.26, 21.7], [2.12, 3.73, 23.35], [4.13, 4.93, 24.98], [2.2, 6.47, 25.86], [1.23, 2.86, 37.96], [8.46, 0.36, 37.6], [7.01, 2.86, 37.1], [4.84, 6.62, 35.63], [7.02, 0.36, 35.63], [0.51, 1.61, 35.63], [7.01, 2.86, 34.12], [1.23, 2.86, 33.67], [8.46, 0.36, 33.2], [6.29, 4.12, 31.7], [-0.21, 2.88, 31.74], [6.28, 1.63, 31.68], [-0.21, 0.44, 30.25], [-1.57, 2.88, 29.74], [1.18, 2.9, 29.23], [7.44, 1.54, 27.7], [1.19, 0.52, 27.78], [-1.04, 4.21, 27.8], [5.57, 5.37, 37.96], [4.12, 2.86, 37.6], [2.67, 5.37, 37.1], [4.84, 1.61, 35.63], [2.68, 2.86, 35.63], [4.84, 4.11, 35.63], [2.68, 5.37, 34.12], [5.57, 5.37, 33.67], [4.12, 2.87, 33.2], [1.96, 6.62, 31.68], [4.12, 5.38, 31.68], [1.95, 4.12, 31.73], [4.06, 2.9, 30.25], [2.64, 5.27, 29.72], [-3.08, 5.43, 29.27], [3.47, 4.29, 27.56], [5.46, 2.96, 28.03], [3.51, 6.69, 28.04], [5.57, 0.36, 37.96], [-0.21, 5.37, 37.6], [2.67, 0.36, 37.1], [0.51, 4.12, 35.63], [-1.66, 5.37, 35.63], [0.51, 6.62, 35.63], [2.68, 0.36, 34.12], [5.57, 0.36, 33.67], [-0.21, 5.37, 33.2], [1.95, 1.62, 31.71], [4.12, 0.37, 31.72], [-2.39, 6.63, 31.72], [-0.23, 5.38, 30.26], [2.66, 0.38, 29.76], [5.52, 0.37, 29.21], [-0.85, 6.7, 27.87], [1.16, 5.29, 27.86], [3.29, 1.75, 27.86]], "relaxed_positions_A": [[2.16, 1.26, 6.84], [-0.0, 2.51, 7.46], [0.0, 0.0, 9.29], [2.17, 1.25, 11.04], [0.0, 2.5, 11.86], [2.17, 1.25, 13.76], [0.0, 2.5, 14.58], [0.0, 0.0, 16.36], [2.17, 1.25, 18.14], [0.0, 2.5, 18.96], [2.17, 1.25, 20.86], [-0.0, 2.51, 21.67], [0.05, 0.02, 23.44], [2.24, 1.07, 25.37], [0.33, 2.64, 26.1], [-0.0, 5.01, 6.84], [-2.17, 6.26, 7.46], [-2.16, 3.76, 9.29], [0.0, 5.01, 11.04], [-2.17, 6.26, 11.86], [0.0, 5.01, 13.76], [-2.17, 6.26, 14.58], [-2.17, 3.75, 16.36], [0.0, 5.01, 18.14], [-2.17, 6.26, 18.96], [0.0, 5.01, 20.86], [-2.16, 6.26, 21.68], [-2.12, 3.79, 23.44], [-0.07, 5.17, 25.54], [-2.6, 5.99, 26.22], [6.5, 1.26, 6.84], [4.33, 2.51, 7.46], [4.34, 0.0, 9.29], [6.5, 1.25, 11.04], [4.34, 2.5, 11.86], [6.5, 1.25, 13.76], [4.34, 2.5, 14.58], [4.34, 0.0, 16.36], [6.5, 1.25, 18.14], [4.34, 2.5, 18.96], [6.5, 1.25, 20.86], [4.34, 2.49, 21.69], [-0.01, 7.48, 23.46], [6.72, 1.41, 25.21], [4.42, 2.46, 25.75], [4.33, 5.01, 6.84], [2.17, 6.26, 7.46], [2.17, 3.76, 9.29], [4.34, 5.01, 11.04], [2.17, 6.26, 11.86], [4.34, 5.01, 13.76], [2.17, 6.26, 14.58], [2.17, 3.75, 16.36], [4.34, 5.01, 18.14], [2.17, 6.26, 18.96], [4.34, 5.01, 20.86], [2.16, 6.26, 21.68], [2.12, 3.72, 23.37], [4.16, 4.92, 24.98], [2.23, 6.44, 25.88], [1.21, 2.88, 38.04], [8.44, 0.38, 37.68], [7.0, 2.88, 37.18], [4.83, 6.63, 35.71], [7.0, 0.37, 35.72], [0.49, 1.63, 35.71], [7.0, 2.88, 34.2], [1.22, 2.88, 33.75], [8.44, 0.38, 33.28], [6.28, 4.14, 31.76], [-0.22, 2.89, 31.79], [6.27, 1.64, 31.74], [-0.23, 0.44, 30.3], [-1.61, 2.87, 29.79], [1.16, 2.9, 29.26], [7.45, 1.53, 27.74], [1.18, 0.52, 27.85], [-1.04, 4.21, 27.85], [5.55, 5.38, 38.04], [4.11, 2.88, 37.68], [2.66, 5.38, 37.18], [4.83, 1.63, 35.71], [2.66, 2.88, 35.72], [4.83, 4.13, 35.71], [2.66, 5.38, 34.2], [5.55, 5.38, 33.75], [4.11, 2.88, 33.28], [1.95, 6.63, 31.76], [4.11, 5.4, 31.73], [1.94, 4.13, 31.79], [4.06, 2.91, 30.29], [2.63, 5.28, 29.77], [-3.08, 5.43, 29.31], [3.47, 4.29, 27.61], [5.46, 2.96, 28.04], [3.51, 6.68, 28.08], [5.55, 0.38, 38.04], [-0.23, 5.38, 37.68], [2.66, 0.37, 37.18], [0.49, 4.13, 35.71], [-1.67, 5.38, 35.72], [0.49, 6.63, 35.71], [2.66, 0.38, 34.2], [5.55, 0.38, 33.75], [-0.23, 5.38, 33.28], [1.94, 1.64, 31.78], [4.11, 0.38, 31.79], [-2.39, 6.64, 31.78], [-0.22, 5.39, 30.33], [2.66, 0.41, 29.83], [5.52, 0.38, 29.26], [-0.88, 6.69, 27.97], [1.15, 5.29, 27.89], [3.3, 1.75, 27.92]], "largest_force_eV_per_A": 0.029}, "run_times": ["structure search with the learned potential PET-MAD and D3 (114 atoms): 231 s on 16 vCPUs (AMD EPYC).", "r²SCAN+rVV10 potentials and edges of a bulk crystal in our DFT code (5 atoms): 8 s on 16 vCPUs (AMD EPYC).", "HSE06 band edges of a bulk crystal in our DFT code (5 atoms): 8 s on 16 vCPUs (AMD EPYC).", "r²SCAN+rVV10 relaxation of a slab in our DFT code, 7 runs (54 to 114 atoms): 38 to 448 s each on 16 vCPUs (Intel Xeon).", "r²SCAN+rVV10 single point of a slab in our DFT code, 7 runs (54 to 114 atoms): 41 to 319 s each on 16 vCPUs (AMD EPYC, Intel Xeon)."]}